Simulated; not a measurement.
{"formula": "NaCmSiO4", "space_group": "Pnma", "property": "altermagnetism and spin splitting", "method": {"name": "r²SCAN", "program": "dft", "known_error": "Its classing of a given order agreed with a second analysis for all 137 antiferromagnets in our tests, so it is as sure as the calculated order and structure."}, "notes": ["In the calculated order, spins are opposed in all of the Cm–Cm pairs at 4.27 Å and in none at 5.18 Å. The real crystal's pattern can be another.", "The values leave out spin–orbit coupling.", "The remaining notes are on the crystal's structure and ground state.", "Nearly all the compounds of Cm from which the hull is built are copies of like elements' compounds, so a missing competing phase is likelier than usual.", "The gap in r²SCAN is typically 20 to 30% too narrow, by our tests.", "With spin–orbit coupling a gap in r²SCAN is usually too narrow, so it needn't be nearer the real one than the gap without.", "r²SCAN can choose the wrong magnetic order, or give one to a crystal that really has none."], "caution": "Some of these results are doubtful; see the notes after them.", "structure": {"cell": {"a": 11.397, "b": 6.615, "c": 5.184}, "sites": [["Na", "4a", 0, 0, 0], ["Cm", "4c", 0.2179, 0.25, 0.4912], ["Si", "4c", 0.4032, 0.25, 0.9298], ["O", "4c", 0.0363, 0.25, 0.682], ["O", "4c", 0.393, 0.25, 0.2401], ["O", "8d", 0.1672, 0.557, 0.2952]], "relaxed_in": "r²SCAN", "starting_structure": "a guess, made by putting other elements into another crystal's structure, with its cell estimated from like compounds, by learned potentials and a fit to DFT's volumes"}, "values": {"is_altermagnet": false, "largest_spin_moment_within_a_sphere_μB": 6.36, "best_other_order_less_best_altermagnet_meV_per_magnetic_atom": 0.0}, "ground_state": {"method": "r²SCAN", "program": "dft", "energy_above_hull_meV_per_atom": 6, "magnetic_order": "antiferromagnetic"}, "notes_on_the_results": {"notes": ["It isn't an altermagnet, since an inversion takes one spin's atoms to the other's, which makes the two spins' bands the same at every k-point. Of the orders that were searched, the best altermagnet lies within 0.5 meV per Cm of it, which is too close to rank. That compares the best order of each sort on the structure and k-points of the search's rougher runs, and so leaves out what each gains by relaxing.", "The remaining notes are on the crystal's structure and ground state.", "The crystal lies 6 meV per atom above another structure of this formula, one built by analogy with a form of NaNdSiO₄, in space group Pna2_1."]}}